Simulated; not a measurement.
{"formula": "Sr3Gd4O9", "space_group": "R3", "property": "surface energy and band edges", "of": {"face": "(0 1 -1 2)", "terminations": ["Sr, with O at 0.21 Å, O at 0.80 Å, Sr at 1.04 Å and O at 1.59 Å beneath it as cut", "O, with Sr at 0.25 Å, O at 0.76 Å, Gd at 0.89 Å, O at 1.32 Å, Gd at 1.49 Å and 2 O at 1.71 Å beneath it as cut"]}, "method": {"name": "r²SCAN on a slab", "program": "dft"}, "notes": ["The cut breaks 10.8 Sr–O (2.45 to 2.91 Å) and 5.4 Gd–O (2.22 to 2.27 Å) bonds per nm², for the two new faces together.", "The slab's two sides differ, so its energy and stress are their means, and any pair of numbers is in the order of the terminations.", "The slab is bare and stoichiometric. A learned potential (PET-OMat, with Tb for Gd) chose its cut.", "The remaining notes are on the crystal's structure and ground state.", "The gap in r²SCAN is typically 20 to 30% too narrow, by our tests.", "r²SCAN can choose the wrong magnetic order, or give one to a crystal that really has none."], "caution": "Some of these results are doubtful; see the notes after them.", "values": {"mean_surface_energy_J_per_m2": null, "ionisation_energy_eV": null, "electron_affinity_eV": null}, "structure": {"cell": {"a": 6.008, "c": 25.688}, "sites": [["Sr", "3a", 0, 0, 0], ["Sr", "3a", 0, 0, 0.1771], ["Sr", "3a", 0, 0, 0.5693], ["Gd", "3a", 0, 0, 0.3076], ["Gd", "3a", 0, 0, 0.4333], ["Gd", "3a", 0, 0, 0.7433], ["Gd", "3a", 0, 0, 0.8717], ["O", "9b", 0.0201, 0.6239, 0.0361], ["O", "9b", 0.0665, 0.3369, 0.9226], ["O", "9b", 0.0713, 0.732, 0.4825]], "relaxed_in": "r²SCAN", "starting_structure": "a guess, made by putting other elements into a known structure and scaling its cell", "slab": {"atoms": 80, "thickness_A": 24.1, "surface_cell": {"a": 6.01, "b": 9.24, "gamma": 90.0}}}, "ground_state": {"method": "r²SCAN", "program": "dft", "energy_above_hull_meV_per_atom": 75, "magnetic_order": "ferrimagnetic", "kind_of_order_is_decided_in_this_method": false}, "notes_on_the_results": {"notes": ["Those differ slightly, which adds to the error of any difference between the runs, and can by itself fail a check.", "As cut, the slab has an electric field inside, from a polar cut or from charge that passes between its sides, and it wasn't relaxed. Another termination of this face needn't have one. Such a field tilts a slab's levels, and makes its energy depend on its thickness. So its figures are unreliable, and none is given as a value.", "The remaining notes are on the crystal's structure and ground state.", "The magnetic order is undecided, since the lowest states are too close to rank with confidence. Its opposed Gd moments are equal, as in an antiferromagnet, and it counts as ferrimagnetic only because no symmetry relates their sites."], "on_the_method": {"known_error": "None applies, since it gives no value."}}, "run_times": {"this_property": ["The learned potential PET-OMat, first guess at the structure, which DFT may not use (16 atoms): 12 s on 4 vCPUs (AMD EPYC).", "The learned potential PET-OMat, screening and relaxations of candidate slabs, 6 runs (at most 96 atoms): from 81 s (1 face) to 8.1 min (16 faces) on 16 vCPUs, summing to 23 min.", "r²SCAN single point, 22 runs (spin-polarised): from 33 s (48 atoms, 8 k-points, cell with vacuum) to 18 min (80 atoms, 45 k-points, cell with vacuum) on 16 vCPUs (AMD EPYC), summing to 2.2 h.", "r²SCAN single point, 6 runs (16 atoms, spin-polarised): from 49 s (48 k-points) to 62 s (56 k-points) on 4 vCPUs (AMD EPYC), summing to 5.8 min.", "r²SCAN single point, 3 runs (27 k-points, spin-polarised, cell with vacuum): from 14 min (128 atoms) to 30 min (160 atoms) on 32 vCPUs (Intel Xeon), summing to 64 min.", "r²SCAN single point, 2 runs (48 atoms, spin-polarised, cell with vacuum): 4.0 min (16 k-points) and 17 min (81 k-points) on 16 vCPUs (AMD EPYC).", "r²SCAN relaxation in a fixed cell, 3 runs (spin-polarised, cell with vacuum): from 2.1 min (48 atoms, 6 k-points, 10 steps) to 10 min (80 atoms, 24 k-points, 5 steps) on 16 vCPUs (AMD EPYC), summing to 17 min.", "r²SCAN single point with band energies (80 atoms, 45 k-points, bands at 17 k-points, spin-polarised, cell with vacuum): 19 min on 16 vCPUs (AMD EPYC).", "r²SCAN single point with band energies, 2 runs (16 atoms, bands at 1 k-point, spin-polarised): 20 s (32 k-points) and 21 s (25 k-points) on 4 vCPUs (AMD EPYC).", "HSE06 single point with band energies (16 atoms, 25 k-points, bands at 1 k-point, spin-polarised): 46 s on 16 vCPUs (AMD EPYC).", "HSE06 single point (48 atoms, 8 k-points, spin-polarised, cell with vacuum): 11 min on 16 vCPUs (Intel Xeon).", "Together these used 95 vCPU-hours.", "These runs were for 9 cuts of its faces together."]}}